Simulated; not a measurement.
{"material": "Imma Ca₃GeO(001) on Pnnm RuSb₂(110)", "family": "junctions of semiconductors and insulators", "design": {"substrate": "RuSb2", "film": "Ca3GeO", "fit": 1}, "method": "One abrupt interface between two stoichiometric slabs in vacuum, at 0 K, with the film strained to the substrate. Indices are on the axes of each space group's standard setting. Each crystal was relaxed beforehand in r²SCAN+rVV10 in VASP. The learned potential PET-MAD ranked its faces and endings, and with D3 chose the arrangement, and but for magnetic metals and some other magnets set the film's thinning and inner displacements and each slab's far face, which DFT holds as they are. r²SCAN+rVV10 in our DFT code (PAW, 480 eV, dipole correction) relaxed up to 6 Å on each side of the interface, and the same atoms of each slab alone, for up to three pairs of endings. The values are those of the pair with the highest work of separation less the cost of its two cuts, which is the potential's less what the bare slabs gain in DFT. Band edges are those of the unstrained bulk crystals in HSE06, plus any spin–orbit shift from r²SCAN in VASP, lined up by the atoms' potentials in each slab's middle, and followed to the interface along any field there.", "check_against_measurements": {"summary": "The valence offsets were compared with published measurements on 103 pairs, whatever face was measured, and the conduction offsets on 40, many of them derived from measured gaps. They were 0.91 and 0.93 eV off (root mean square). Half of the valence offsets were within 0.38 eV, but 19 missed by over 1 eV, and the worst by 3.9 eV. Sorted afterwards, those with a face that is said to be made neutral by a partly filled plane, or with a warning of a field, did no better than predicting no change, and those with a gap of over 6 eV were about 1.2 eV off. The work and the dipole are unchecked. About a fifth of the library was added after this comparison: most of its magnets, ordered alloys and semimetals, every crystal of over 24 atoms, and those with Pr, Nd or a noble gas.", "properties": {"valence offset": {"bar": "missed, with a mean error in a change of 0.92 eV, against a bar of 0.35 and 1.76 for predicting no change", "least_change_taken_as_resolved": "0.95 eV"}, "conduction offset": {"bar": "missed, with a mean error in a change of 0.70 eV, against a bar of 0.35 and 1.42 for predicting no change", "least_change_taken_as_resolved": "0.95 eV"}}}, "known_limit": "Our DFT code often warns that a k-mesh, which is shifted off Γ, lacks the crystal's symmetry. For 107 bulk crystals with that warning, the HSE06 gaps were within 0.1 eV of VASP's. Its effect on the slabs is untested.", "warnings": ["Nothing tests how far the two crystals would react in time, or whether this interface could be grown. Other faces, endings or oxygen contents can give very different values."], "caution": "Some of these results are doubtful; see the notes after them.", "substrate": {"formula": "RuSb2", "space_group": "Pnnm", "lattice_lengths_A": [5.96, 6.696, 3.201], "face": "(110)", "cells_in_the_ending": 1, "outer_planes_before_relaxing": "Sb, Sb at 1.3 Å, Ru₂ at 2.0 Å, Sb at 2.8 Å", "on_the_relaxed_bare_face": "each element's outermost atom lies at a depth of 0.0 Å for Sb and 1.6 Å for Ru", "hse06_gap_eV": 0.52, "r2scan_rvv10_gap_without_spin_orbit_coupling_eV": 0.17, "spin_orbit_coupling_included": true, "bare_ionisation_energy_eV": 4.92, "bare_electron_affinity_eV": 4.4}, "film": {"formula": "Ca3GeO", "space_group": "Imma", "lattice_lengths_A": [6.639, 9.387, 6.67], "face": "(001)", "cells_in_the_ending": 1, "outer_planes_before_relaxing": "Ca₂, CaGe₂O₂ at 1.6 Å, Ca at 2.0 Å (the cut goes through a plane of Ca₄, and leaves it partly filled, with Ca₂)", "on_the_relaxed_bare_face": "each element's outermost atom lies at a depth of 0.0 Å for Ca, 1.2 Å for O and 1.5 Å for Ge", "note": "The lattice lengths are the unstrained crystal's, and the bare levels the strained film's.", "hse06_gap_eV": 0.61, "r2scan_rvv10_gap_without_spin_orbit_coupling_eV": 0.4, "spin_orbit_coupling_included": true, "bare_ionisation_energy_eV": 1.81, "bare_electron_affinity_eV": 1.2}, "fit": "1 cell of Ca₃GeO(001) on 2 of RuSb₂(110), with [100] along [001], in 57.4 Å² and 130 atoms; the film is strained by −3.6% and −4.5% in the plane and +2.4% along its normal", "values": {"valence_offset_eV": 0.94, "conduction_offset_eV": 1.02, "work_of_separation_J_per_m2": 1.44, "shortest_distance_across_A": 2.88, "interface_dipole_eV": -2.18, "alignment": "a broken gap (type III), with the lower conduction edge in RuSb₂ and the higher valence edge in Ca₃GeO"}, "standard_errors": {"valence_offset_eV": 0.2, "conduction_offset_eV": 0.2, "interface_dipole_eV": 0.2}, "definitions": {"valence_offset_eV": "The film's valence edge less the substrate's.", "conduction_offset_eV": "The film's conduction edge less the substrate's.", "work_of_separation_J_per_m2": "The energy to part the interface into two relaxed slabs, with the film still strained.", "shortest_distance_across_A": "The shortest distance between an atom of the substrate and one of the film.", "interface_dipole_eV": "How far joining raises the film's levels against the substrate's, from where a common vacuum level puts them.", "standard_errors": "Rough allowances for tied endings, a field in a slab, charge in r²SCAN's bands or a semimetal's gap on the k-mesh. They aren't statistical, and leave out the method's own error."}, "search": ["the learned potential PET-MAD, with D3's dispersion, relaxed 32 placings, and has a work of separation of 1.51 J/m² for this one", "RuSb₂ ends, before relaxing and in one cell of its face, in Sb, Sb at 1.3 Å, Ru₂ at 2.0 Å, Sb at 2.8 Å", "Ca₃GeO ends, before relaxing and in one cell of its face, in Ca₂, CaGe₂O₂ at 1.6 Å, Ca at 2.0 Å (the cut goes through a plane of Ca₄, and leaves it partly filled, with Ca₂)"], "other_endings": [], "bonding": "shortest distance across 2.88 Å (Ge–Sb, the film's atom first); contacts within 1.17 times their covalent radii and 0.7 Å of both atoms' shortest: Ge–Sb 1.7 per nm² at 2.88 Å, Ca–Sb 13.9 per nm² at 3.10–3.34 Å, Ca–Ru 5.2 per nm² at 3.30–3.68 Å", "structure": {"cell_A": [[6.402, 0.0, 0.0], [0.0, 8.964, 0.0], [0.0, 0.0, 60.48]], "symbols": "Sb Sb Ru Ru Sb Sb Sb Sb Ru Ru Sb Sb Sb Sb Ru Ru Sb Sb Sb Sb Ru Ru Sb Sb Sb Sb Ru Ru Sb Sb Sb Sb Ru Ru Sb Sb Sb Sb Ru Ru Sb Sb Sb Sb Ru Ru Sb Sb Sb Sb Ru Ru Sb Sb Sb Sb Ru Ru Sb Sb Ca Ca Ca Ge O O Ge Ca Ca Ca Ca Ca Ca Ge O O Ge Ca Ca Ca Ca Ca Ca Ge O O Ge Ca Ca Ca Ca Ca Ca Ge O O Ge Ca Ca Ca Ca Ca Ca Ge O O Ge Ca Ca Ca Ca Ca Ca Ge O O Ge Ca Ca Ca Ca Ca Ca Ge O O Ge Ca Ca Ca", "substrate_atoms": 60, "positions_from_the_learned_potential_A": [[0.0, 3.89, 7.34], [1.6, 8.89, 8.28], [0.0, 6.93, 9.05], [1.6, 2.45, 8.97], [1.6, 4.99, 9.86], [0.0, 1.89, 11.03], [0.0, 8.0, 11.43], [1.6, 4.89, 12.69], [0.0, 2.92, 13.48], [1.6, 7.4, 13.48], [1.6, 0.95, 14.27], [0.0, 6.85, 15.53], [0.0, 3.99, 15.89], [1.6, 0.93, 17.15], [0.0, 7.92, 17.93], [1.6, 3.44, 17.93], [1.6, 5.96, 18.72], [0.0, 2.89, 19.98], [0.0, 0.03, 20.34], [1.6, 5.93, 21.6], [0.0, 3.96, 22.38], [1.6, 8.44, 22.38], [1.6, 1.99, 23.17], [0.01, 7.87, 24.47], [6.4, 4.99, 24.88], [1.67, 1.9, 25.92], [0.01, 0.11, 26.86], [1.59, 4.38, 26.89], [1.61, 6.96, 27.69], [0.04, 2.72, 28.35], [3.2, 3.89, 7.34], [4.8, 8.89, 8.28], [3.2, 6.93, 9.05], [4.8, 2.45, 8.97], [4.81, 4.99, 9.86], [3.2, 1.89, 11.03], [3.2, 8.0, 11.43], [4.8, 4.89, 12.69], [3.2, 2.92, 13.48], [4.8, 7.4, 13.48], [4.8, 0.95, 14.27], [3.2, 6.85, 15.53], [3.2, 3.99, 15.89], [4.8, 0.93, 17.15], [3.2, 7.92, 17.93], [4.8, 3.44, 17.93], [4.8, 5.96, 18.72], [3.2, 2.89, 19.98], [3.2, 0.03, 20.34], [4.8, 5.93, 21.6], [3.2, 3.96, 22.38], [4.8, 8.44, 22.38], [4.8, 1.99, 23.17], [3.2, 7.83, 24.45], [3.2, 4.98, 24.87], [4.75, 1.9, 25.93], [3.19, 8.92, 26.82], [4.8, 4.37, 26.93], [4.84, 7.0, 27.61], [3.15, 2.94, 28.77], [4.79, 5.1, 53.14], [4.79, 0.61, 53.14], [0.84, 2.85, 52.35], [3.81, 7.34, 51.7], [0.38, 5.05, 51.95], [0.38, 0.65, 51.95], [3.83, 2.85, 51.65], [0.71, 7.34, 51.97], [2.21, 0.71, 50.28], [2.21, 5.01, 50.28], [5.52, 4.93, 50.03], [5.51, 0.78, 50.03], [3.79, 7.34, 48.75], [0.62, 2.86, 48.4], [3.79, 0.6, 48.45], [3.79, 5.11, 48.45], [0.61, 7.34, 48.53], [3.73, 2.86, 48.23], [5.39, 5.3, 46.77], [5.38, 0.42, 46.77], [2.18, 0.41, 46.77], [2.18, 5.3, 46.77], [0.58, 2.86, 45.4], [3.78, 7.34, 45.02], [0.58, 5.1, 45.06], [0.58, 0.61, 45.06], [3.78, 2.86, 45.1], [0.58, 7.34, 44.73], [2.18, 0.81, 43.35], [2.18, 4.9, 43.35], [5.39, 4.9, 43.35], [5.38, 0.82, 43.35], [3.79, 7.34, 41.98], [0.58, 2.86, 41.61], [3.78, 0.62, 41.65], [3.78, 5.1, 41.65], [0.58, 7.34, 41.68], [3.78, 2.86, 41.31], [5.39, 5.3, 39.94], [5.38, 0.42, 39.94], [2.18, 0.41, 39.94], [2.18, 5.3, 39.94], [0.58, 2.86, 38.57], [3.78, 7.34, 38.2], [0.58, 5.1, 38.23], [0.58, 0.61, 38.23], [3.78, 2.86, 38.27], [0.58, 7.34, 37.9], [2.18, 0.81, 36.53], [2.18, 4.9, 36.53], [5.39, 4.9, 36.53], [5.38, 0.82, 36.53], [3.73, 7.34, 35.07], [0.58, 2.85, 34.78], [3.79, 0.64, 34.86], [3.8, 5.07, 34.87], [0.64, 7.35, 34.97], [3.8, 2.86, 34.47], [5.56, 5.36, 33.26], [5.53, 0.36, 33.21], [2.21, 0.46, 33.0], [2.24, 5.23, 32.98], [0.71, 2.83, 31.39], [3.87, 7.33, 31.76], [0.5, 5.17, 31.47], [0.47, 0.53, 31.44], [3.81, 2.88, 31.54], [1.0, 7.37, 30.81], [5.05, 5.17, 30.1], [4.89, 0.45, 29.94]], "relaxed_positions_A": [[0.0, 3.89, 7.34], [1.6, 8.89, 8.28], [0.0, 6.93, 9.05], [1.6, 2.45, 8.97], [1.6, 4.99, 9.86], [0.0, 1.89, 11.03], [0.0, 8.0, 11.43], [1.6, 4.89, 12.69], [0.0, 2.92, 13.48], [1.6, 7.4, 13.48], [1.6, 0.95, 14.27], [0.0, 6.85, 15.53], [0.0, 3.99, 15.89], [1.6, 0.93, 17.15], [0.0, 7.92, 17.93], [1.6, 3.44, 17.93], [1.6, 5.96, 18.72], [0.0, 2.89, 19.98], [0.0, 0.03, 20.34], [1.6, 5.93, 21.6], [0.0, 3.96, 22.38], [1.6, 8.44, 22.38], [1.6, 1.99, 23.17], [-0.0, 7.87, 24.45], [6.39, 4.98, 24.89], [1.65, 1.92, 25.94], [0.0, 0.08, 26.81], [1.63, 4.42, 26.91], [1.62, 7.0, 27.69], [0.02, 2.76, 28.31], [3.2, 3.89, 7.34], [4.8, 8.89, 8.28], [3.2, 6.93, 9.05], [4.8, 2.45, 8.97], [4.81, 4.99, 9.86], [3.2, 1.89, 11.03], [3.2, 8.0, 11.43], [4.8, 4.89, 12.69], [3.2, 2.92, 13.48], [4.8, 7.4, 13.48], [4.8, 0.95, 14.27], [3.2, 6.85, 15.53], [3.2, 3.99, 15.89], [4.8, 0.93, 17.15], [3.2, 7.92, 17.93], [4.8, 3.44, 17.93], [4.8, 5.96, 18.72], [3.2, 2.89, 19.98], [3.2, 0.03, 20.34], [4.8, 5.93, 21.6], [3.2, 3.96, 22.38], [4.8, 8.44, 22.38], [4.8, 1.99, 23.17], [3.2, 7.83, 24.44], [3.2, 4.98, 24.86], [4.75, 1.91, 25.95], [3.19, 8.94, 26.76], [4.76, 4.39, 26.94], [4.82, 7.04, 27.66], [3.19, 2.97, 28.76], [4.81, 5.1, 53.16], [4.81, 0.61, 53.16], [0.86, 2.85, 52.37], [3.82, 7.34, 51.72], [0.39, 5.05, 51.97], [0.39, 0.65, 51.97], [3.84, 2.85, 51.67], [0.72, 7.34, 51.99], [2.23, 0.7, 50.3], [2.23, 5.0, 50.3], [5.53, 4.93, 50.05], [5.53, 0.78, 50.05], [3.81, 7.34, 48.77], [0.64, 2.86, 48.42], [3.8, 0.6, 48.47], [3.8, 5.11, 48.47], [0.63, 7.34, 48.55], [3.74, 2.85, 48.25], [5.4, 5.29, 46.79], [5.4, 0.42, 46.79], [2.2, 0.41, 46.79], [2.2, 5.3, 46.79], [0.6, 2.85, 45.42], [3.8, 7.34, 45.05], [0.6, 5.1, 45.08], [0.6, 0.61, 45.08], [3.8, 2.86, 45.12], [0.6, 7.34, 44.75], [2.2, 0.81, 43.38], [2.2, 4.9, 43.37], [5.4, 4.89, 43.37], [5.4, 0.82, 43.38], [3.8, 7.34, 42.0], [0.6, 2.86, 41.63], [3.8, 0.61, 41.67], [3.8, 5.1, 41.67], [0.6, 7.34, 41.7], [3.8, 2.86, 41.33], [5.4, 5.29, 39.96], [5.4, 0.42, 39.96], [2.2, 0.41, 39.96], [2.2, 5.3, 39.96], [0.6, 2.85, 38.59], [3.8, 7.34, 38.22], [0.6, 5.1, 38.25], [0.6, 0.61, 38.25], [3.8, 2.86, 38.29], [0.6, 7.34, 37.92], [2.2, 0.81, 36.55], [2.2, 4.9, 36.55], [5.4, 4.89, 36.55], [5.4, 0.82, 36.55], [3.75, 7.34, 35.1], [0.61, 2.85, 34.75], [3.8, 0.64, 34.86], [3.81, 5.08, 34.88], [0.64, 7.35, 34.98], [3.8, 2.86, 34.53], [5.56, 5.32, 33.27], [5.53, 0.39, 33.22], [2.21, 0.47, 33.03], [2.24, 5.22, 33.02], [0.72, 2.83, 31.39], [3.89, 7.33, 31.75], [0.51, 5.16, 31.49], [0.48, 0.53, 31.46], [3.86, 2.89, 31.56], [1.02, 7.35, 30.83], [5.06, 5.18, 30.12], [4.91, 0.47, 29.98]], "largest_force_eV_per_A": 0.025}, "notes_on_the_results": {"warnings": ["Alone, the slab of RuSb₂ has states deep in its gap, as a face that isn't fully reconstructed does. Its bare levels, the dipole and the work may therefore be far from a real surface's, and so may the line-up where the crystals hardly bond.", "In the slab of Ca₃GeO, the elements' potentials have shifted from the bulk's by amounts that differ by 0.25 eV, and their mean places its edges.", "Alone, the slab of Ca₃GeO has states deep in its gap, as a face that isn't fully reconstructed does. Its bare levels, the dipole and the work may therefore be far from a real surface's, and so may the line-up where the crystals hardly bond.", "In r²SCAN's narrower gaps the two crystals' bands overlap, so charge that passes between them may make the offsets too small.", "The joined cell has rearranged, moving an atom of Sb in RuSb₂ by 1.3 Å, and another search could end elsewhere."]}, "run_times": ["structure search with the learned potential PET-MAD and D3 (130 atoms): 250 s on 16 vCPUs (AMD EPYC).", "r²SCAN+rVV10 potentials and edges of a bulk crystal in our DFT code, 2 runs (6 to 10 atoms): 5 to 11 s each on 16 vCPUs (AMD EPYC).", "HSE06 band edges of a bulk crystal in our DFT code, 2 runs (6 to 10 atoms): 8 to 38 s each on 16 vCPUs (AMD EPYC, Intel Xeon).", "r²SCAN+rVV10 relaxation of a slab in our DFT code, 2 runs (60 to 130 atoms): 77 to 1,364 s each on 16 vCPUs (AMD EPYC, Intel Xeon).", "r²SCAN+rVV10 single point of a slab in our DFT code, 2 runs (60 to 130 atoms): 83 to 933 s each on 16 vCPUs (Intel Xeon).", "r²SCAN+rVV10 relaxation of a slab in our DFT code (70 atoms): 299 s on 16 vCPUs (Intel Xeon).", "r²SCAN+rVV10 single point of a slab in our DFT code (70 atoms): 465 s on 16 vCPUs (Intel Xeon)."]}